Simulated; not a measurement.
{"material": "P6₃/mmc Lu(10-10) on R-3c IrF₃(01-12)", "family": "metals on semiconductors and insulators", "design": {"substrate": "IrF3", "film": "Lu", "fit": 1}, "method": "One abrupt interface between two stoichiometric slabs in vacuum, at 0 K, with the film strained to the substrate. The bulk runs that line the slabs up are on that build too, but HSE06's edges are from an earlier one, and keep the places that they have there against the middle of r²SCAN+rVV10's gap. Indices are on the axes of each space group's standard setting. Each crystal was relaxed beforehand in r²SCAN+rVV10 in VASP. The learned potential PET-MAD ranked its faces and endings, and with D3 chose the arrangement, and but for magnetic metals and some other magnets set the film's thinning and inner displacements and each slab's far face, which DFT holds as they are. On earlier builds of our DFT code (PAW, 480 eV, dipole correction), r²SCAN+rVV10 first relaxed up to 6 Å on each side of the interface, and the same atoms of each slab alone, for up to three pairs of endings. The values are those of the pair with the highest work of separation less the cost of its two cuts, which is the potential's less what the bare slabs gain in DFT. Band edges are those of the unstrained bulk crystals in HSE06, plus any spin–orbit shift, lined up by the atoms' potentials in each slab's middle, and followed to the interface along any field there. The spin–orbit shifts of IrF₃ are from r²SCAN in VASP.", "check_against_measurements": {"summary": "The barriers were compared with published measurements on 249 pairs, whatever face was measured and with a pair's two barriers related by its measured gap, and were 0.45 eV off for electrons and 0.53 for holes (root mean square), with the largest misses on wide gaps. Their differences between two substrates under one metal beat predicting none, though for electrons only narrowly without the gaps of over 5 eV, but those between two metals on one substrate didn't: they were 0.44 eV off against 0.38, though 70% of those measured at 0.2 eV or more had the right sign. The works were compared with those of 62 pairs, mostly from liquid drops on ceramics or glass and then raised by 28% (the median by which the solid metals' calculated surface energies exceed their liquids' measured surface tensions), and were 0.76 J/m² too high on average, most of all on nitrides, SiC and diamond, and their differences were worse than predicting none (1.04 against 0.54 J/m²). The dipole is unchecked. Where two metals' barriers were calculated to differ by 0.65 eV or more, the measured difference was typically a third of that, so a ranking of metals is the calculation's, and may not hold in real contacts. The 25 electron barriers that were calculated at 0.6 eV or less, with 1.5 eV or more for holes, were 0.5 eV too low on average. About a fifth of the library was added after this comparison: most of its magnets, ordered alloys and semimetals, every crystal of over 24 atoms, and those with Pr, Nd or a noble gas. Eleven electron barriers with those metals, seven of them Cr's, were then 0.77 eV off, or 0.43 without Cr on BN, which was 2.2 eV too low. Three more were stopped unfinished.", "properties": {"electron barrier": {"bar": "missed, with an error in a change of substrate of 0.63 eV, against a bar of 0.40 and 1.31 for predicting no change", "least_change_taken_as_resolved": "0.65 eV"}, "hole barrier": {"bar": "missed, with an error in a change of substrate of 0.80 eV, against a bar of 0.40 and 1.71 for predicting no change", "least_change_taken_as_resolved": "0.8 eV"}}, "failed": {"a barrier's change between two metals on one substrate": "an error of 0.44 eV, against a bar of 0.40 and 0.38 for predicting no change", "work of separation": "an error in a change of 1.04 J/m², against a bar of 0.45 and 0.54 for predicting no change"}}, "known_limit": "Against measurements of liquid metals on crystals with a gap, this method's works of separation did worse than predicting no change. They are those of ideal, clean faces, and can be many times the measured ones, above all on diamond, SiC and nitrides. Our DFT code often warns that a k-mesh, which is shifted off Γ, lacks the crystal's symmetry. For 107 bulk crystals with that warning, the HSE06 gaps were within 0.1 eV of VASP's. Its effect on the slabs is untested.", "warnings": ["Nothing tests how far the two crystals would react in time, or whether this interface could be grown. Other faces, endings or oxygen contents can give very different values."], "caution": "Some of these results are doubtful; see the notes after them.", "substrate": {"formula": "IrF3", "space_group": "R-3c", "lattice_lengths_A": [4.888, 4.888, 13.604], "face": "(01-12)", "cells_in_the_ending": 1, "outer_planes_before_relaxing": "F, F₂ at 1.2 Å, Ir₂ at 1.8 Å, F₂ at 2.4 Å (the cut goes through a plane of F₂, and leaves it partly filled, with F)", "on_the_relaxed_bare_face": "each element's outermost atom lies at a depth of 0.0 Å for F and 1.7 Å for Ir", "hse06_gap_eV": 3.23, "r2scan_rvv10_gap_without_spin_orbit_coupling_eV": 1.75, "spin_orbit_coupling_included": true, "bare_ionisation_energy_eV": 8.33, "bare_electron_affinity_eV": 5.1}, "film": {"formula": "Lu", "space_group": "P6_3/mmc", "lattice_lengths_A": [3.5, 3.5, 5.46], "face": "(10-10)", "cells_in_the_ending": 1, "outer_planes_before_relaxing": "Lu, Lu at 1.0 Å", "note": "The lattice lengths are the unstrained crystal's, and the bare levels the strained film's.", "bare_work_function_eV": 3.65}, "fit": "4 cells of Lu(10-10) on 3 of IrF₃(01-12), with [0001] along [01-1-1], in 78.3 Å² and 176 atoms; the film is strained by +4.8% and −2.2% in the plane and −1.6% along its normal", "values": {"electron_barrier_eV": 2.37, "hole_barrier_eV": 0.86, "work_of_separation_J_per_m2": 7.11, "shortest_distance_across_A": 2.02, "interface_dipole_eV": -3.81}, "standard_errors": {"electron_barrier_eV": 0.2, "hole_barrier_eV": 0.2, "interface_dipole_eV": 0.2}, "definitions": {"electron_barrier_eV": "The substrate's conduction edge less the Fermi level.", "hole_barrier_eV": "The Fermi level less the substrate's valence edge.", "work_of_separation_J_per_m2": "The energy to part the interface into two relaxed slabs, with the film still strained.", "shortest_distance_across_A": "The shortest distance between an atom of the substrate and one of the film.", "interface_dipole_eV": "How far joining raises the film's levels against the substrate's, from where a common vacuum level puts them.", "standard_errors": "Rough allowances for tied endings, a field in a slab, charge in r²SCAN's bands or a semimetal's gap on the k-mesh. They aren't statistical, and leave out the method's own error."}, "search": ["the learned potential PET-MAD, with D3's dispersion, relaxed 32 placings, and has a work of separation of 4.88 J/m² for this one", "IrF₃ ends, before relaxing and in one cell of its face, in F, F₂ at 1.2 Å, Ir₂ at 1.8 Å, F₂ at 2.4 Å (the cut goes through a plane of F₂, and leaves it partly filled, with F)", "Lu ends, before relaxing and in one cell of its face, in Lu, Lu at 1.0 Å"], "other_endings": [], "bonding": "shortest distance across 2.02 Å (Lu–F, the film's atom first); contacts within 1.17 times their covalent radii and 0.7 Å of both atoms' shortest: Lu–F 38.3 per nm² at 2.02–2.85 Å, Lu–Ir 12.8 per nm² at 2.52–2.89 Å", "structure": {"cell_A": [[0.0, 5.341, 0.0], [-14.664, 0.0, 0.0], [0.0, 0.0, 44.8]], "symbols": "F F F Ir Ir F F F F F F Ir Ir F F F F F F Ir Ir F F F F F F Ir Ir F F F F F F Ir Ir F F F F F F Ir Ir F F F F F F Ir Ir F F F F F F Ir Ir F F F F F F Ir Ir F F F F F F Ir Ir F F F F F F Ir Ir F F F F F F Ir Ir F F F F F F Ir Ir F F F F F F Ir Ir F F F F F F Ir Ir F F F F F F Ir Ir F F F F F F Ir Ir F F F F F F Ir Ir F F F Lu Lu Lu Lu Lu Lu Lu Lu Lu Lu Lu Lu Lu Lu Lu Lu Lu Lu Lu Lu Lu Lu Lu Lu Lu Lu Lu Lu Lu Lu Lu Lu", "substrate_atoms": 144, "positions_from_the_learned_potential_A": [[-5.81, 2.57, 6.67], [-8.25, 3.2, 7.68], [-9.07, 0.54, 7.66], [-9.87, 2.25, 8.36], [-7.44, 4.91, 8.36], [-6.63, 1.31, 8.99], [-5.76, 3.98, 8.99], [-8.2, 4.66, 10.17], [-8.95, 1.97, 10.18], [-5.68, 0.01, 11.33], [-6.54, 2.68, 11.34], [-7.33, 4.41, 11.98], [-9.78, 1.74, 11.98], [-8.99, 3.47, 12.62], [-8.12, 0.8, 12.62], [-5.75, 1.52, 13.78], [-6.47, 4.19, 13.78], [-8.12, 2.24, 14.95], [-8.99, 4.91, 14.95], [-9.78, 1.3, 15.58], [-7.33, 3.97, 15.58], [-6.54, 0.36, 16.22], [-5.68, 3.03, 16.22], [-8.2, 3.75, 17.38], [-8.91, 1.08, 17.38], [-5.68, 4.48, 18.54], [-6.54, 1.81, 18.54], [-7.33, 3.54, 19.18], [-9.78, 0.87, 19.18], [-8.99, 2.6, 19.81], [-8.12, 5.27, 19.81], [-5.75, 0.65, 20.97], [-6.47, 3.32, 20.97], [-8.12, 1.37, 22.13], [-8.99, 4.04, 22.13], [-9.77, 0.43, 22.77], [-7.34, 3.1, 22.78], [-6.51, 4.8, 23.45], [-5.72, 2.13, 23.45], [-8.13, 2.88, 24.56], [-8.97, 0.22, 24.54], [-5.71, 3.38, 25.9], [-6.66, 0.67, 25.97], [-7.3, 2.41, 26.65], [-9.83, 5.03, 26.61], [-8.94, 1.37, 27.41], [-7.98, 4.33, 27.24], [-3.78, 3.16, 29.37], [-0.93, 2.57, 6.67], [-3.36, 3.2, 7.68], [-4.18, 0.54, 7.66], [-4.98, 2.25, 8.36], [-2.55, 4.91, 8.36], [-1.74, 1.31, 8.99], [-0.87, 3.98, 8.99], [-3.32, 4.66, 10.17], [-4.06, 1.97, 10.18], [-0.79, 0.01, 11.33], [-1.65, 2.68, 11.34], [-2.44, 4.41, 11.98], [-4.89, 1.74, 11.98], [-4.1, 3.47, 12.62], [-3.23, 0.8, 12.62], [-0.87, 1.52, 13.78], [-1.58, 4.19, 13.78], [-3.23, 2.24, 14.95], [-4.1, 4.91, 14.95], [-4.89, 1.3, 15.58], [-2.44, 3.97, 15.58], [-1.65, 0.36, 16.22], [-0.79, 3.03, 16.22], [-3.31, 3.75, 17.38], [-4.02, 1.08, 17.38], [-0.79, 4.48, 18.54], [-1.65, 1.81, 18.54], [-2.44, 3.54, 19.18], [-4.89, 0.87, 19.18], [-4.1, 2.6, 19.81], [-3.23, 5.27, 19.81], [-0.87, 0.65, 20.97], [-1.58, 3.32, 20.97], [-3.23, 1.37, 22.13], [-4.1, 4.04, 22.13], [-4.89, 0.43, 22.79], [-2.45, 3.1, 22.77], [-1.64, 4.81, 23.43], [-0.83, 2.13, 23.44], [-3.29, 2.87, 24.51], [-4.16, 0.2, 24.6], [-0.83, 3.23, 25.9], [-1.6, 0.52, 26.05], [-2.48, 2.25, 26.55], [-5.05, 5.11, 26.7], [-4.33, 1.63, 27.23], [-3.24, 4.17, 27.09], [-0.02, 2.35, 28.27], [-10.7, 2.57, 6.67], [-13.14, 3.2, 7.68], [-13.96, 0.54, 7.66], [-0.09, 2.25, 8.36], [-12.33, 4.91, 8.36], [-11.51, 1.31, 8.99], [-10.65, 3.98, 8.99], [-13.09, 4.66, 10.17], [-13.84, 1.97, 10.18], [-10.57, 0.01, 11.33], [-11.42, 2.68, 11.34], [-12.22, 4.41, 11.98], [-0.0, 1.74, 11.98], [-13.88, 3.47, 12.62], [-13.01, 0.8, 12.62], [-10.64, 1.52, 13.78], [-11.36, 4.19, 13.78], [-13.01, 2.24, 14.95], [-13.88, 4.91, 14.95], [-14.66, 1.3, 15.58], [-12.22, 3.97, 15.58], [-11.43, 0.36, 16.22], [-10.57, 3.03, 16.22], [-13.09, 3.75, 17.38], [-13.8, 1.08, 17.38], [-10.57, 4.48, 18.54], [-11.43, 1.81, 18.54], [-12.22, 3.54, 19.18], [-14.66, 0.87, 19.18], [-13.88, 2.6, 19.81], [-13.01, 5.27, 19.81], [-10.64, 0.65, 20.97], [-11.36, 3.32, 20.97], [-13.01, 1.37, 22.13], [-13.88, 4.04, 22.13], [-14.66, 0.42, 22.79], [-12.22, 3.09, 22.79], [-11.39, 4.8, 23.43], [-10.59, 2.13, 23.43], [-12.94, 2.79, 24.59], [-13.92, 0.14, 24.59], [-10.58, 3.36, 25.76], [-11.43, 0.53, 25.86], [-11.94, 2.24, 26.71], [-14.62, 4.9, 26.79], [-13.15, 0.88, 27.69], [-12.78, 4.0, 27.24], [-9.42, 1.42, 29.94], [-13.02, 0.77, 38.13], [-11.18, 3.44, 37.22], [-0.18, 0.77, 35.31], [-13.01, 3.44, 34.42], [-13.0, 0.81, 32.19], [-11.14, 3.51, 31.69], [-0.33, 0.7, 29.61], [-13.07, 3.32, 29.31], [-2.02, 0.77, 38.13], [-0.18, 3.44, 37.22], [-3.85, 0.77, 35.31], [-2.02, 3.44, 34.42], [-2.12, 0.77, 32.36], [-0.29, 3.47, 31.83], [-3.8, 0.84, 29.29], [-1.7, 3.57, 28.63], [-5.69, 0.77, 38.13], [-3.85, 3.44, 37.22], [-7.51, 0.77, 35.31], [-5.68, 3.44, 34.42], [-5.69, 0.78, 32.16], [-3.81, 3.45, 31.6], [-7.4, 0.7, 29.26], [-5.85, 3.38, 28.71], [-9.35, 0.77, 38.13], [-7.52, 3.44, 37.22], [-11.18, 0.77, 35.31], [-9.35, 3.44, 34.42], [-9.31, 0.76, 32.24], [-7.45, 3.49, 31.56], [-11.37, 0.64, 29.18], [-9.56, 3.28, 28.61]], "relaxed_positions_A": [[-5.81, 2.57, 6.67], [-8.25, 3.2, 7.68], [-9.07, 0.54, 7.66], [-9.87, 2.25, 8.36], [-7.44, 4.91, 8.36], [-6.63, 1.31, 8.99], [-5.76, 3.98, 8.99], [-8.2, 4.66, 10.17], [-8.95, 1.97, 10.18], [-5.68, 0.01, 11.33], [-6.54, 2.68, 11.34], [-7.33, 4.41, 11.98], [-9.78, 1.74, 11.98], [-8.99, 3.47, 12.62], [-8.12, 0.8, 12.62], [-5.75, 1.52, 13.78], [-6.47, 4.19, 13.78], [-8.12, 2.24, 14.95], [-8.99, 4.91, 14.95], [-9.78, 1.3, 15.58], [-7.33, 3.97, 15.58], [-6.54, 0.36, 16.22], [-5.68, 3.03, 16.22], [-8.2, 3.75, 17.38], [-8.91, 1.08, 17.38], [-5.68, 4.48, 18.54], [-6.54, 1.81, 18.54], [-7.33, 3.54, 19.18], [-9.78, 0.87, 19.18], [-8.99, 2.6, 19.81], [-8.12, 5.27, 19.81], [-5.75, 0.65, 20.97], [-6.47, 3.32, 20.97], [-8.12, 1.37, 22.13], [-8.99, 4.04, 22.13], [-9.76, 0.44, 22.77], [-7.34, 3.1, 22.77], [-6.54, 4.84, 23.35], [-5.68, 2.16, 23.42], [-8.21, 2.91, 24.5], [-8.88, 0.27, 24.51], [-6.02, 3.77, 25.51], [-6.26, 1.01, 26.03], [-7.18, 2.65, 26.58], [-9.7, 5.39, 26.56], [-8.49, 1.41, 27.62], [-7.92, 4.52, 27.11], [-3.85, 2.94, 29.66], [-0.93, 2.57, 6.67], [-3.36, 3.2, 7.68], [-4.18, 0.54, 7.66], [-4.98, 2.25, 8.36], [-2.55, 4.91, 8.36], [-1.74, 1.31, 8.99], [-0.87, 3.98, 8.99], [-3.32, 4.66, 10.17], [-4.06, 1.97, 10.18], [-0.79, 0.01, 11.33], [-1.65, 2.68, 11.34], [-2.44, 4.41, 11.98], [-4.89, 1.74, 11.98], [-4.1, 3.47, 12.62], [-3.23, 0.8, 12.62], [-0.87, 1.52, 13.78], [-1.58, 4.19, 13.78], [-3.23, 2.24, 14.95], [-4.1, 4.91, 14.95], [-4.89, 1.3, 15.58], [-2.44, 3.97, 15.58], [-1.65, 0.36, 16.22], [-0.79, 3.03, 16.22], [-3.31, 3.75, 17.38], [-4.02, 1.08, 17.38], [-0.79, 4.48, 18.54], [-1.65, 1.81, 18.54], [-2.44, 3.54, 19.18], [-4.89, 0.87, 19.18], [-4.1, 2.6, 19.81], [-3.23, 5.27, 19.81], [-0.87, 0.65, 20.97], [-1.58, 3.32, 20.97], [-3.23, 1.37, 22.13], [-4.1, 4.04, 22.13], [-4.87, 0.44, 22.77], [-2.43, 3.1, 22.76], [-1.75, 4.93, 23.23], [-0.78, 2.16, 23.49], [-3.02, 2.89, 24.71], [-4.04, 0.21, 24.55], [-0.55, 1.95, 27.1], [-0.85, -0.74, 25.44], [-2.75, 0.71, 27.09], [-4.93, 5.07, 26.76], [-5.82, 1.42, 29.58], [-3.99, 3.25, 27.19], [-0.8, 2.66, 29.57], [-10.7, 2.57, 6.67], [-13.14, 3.2, 7.68], [-13.96, 0.54, 7.66], [-0.09, 2.25, 8.36], [-12.33, 4.91, 8.36], [-11.51, 1.31, 8.99], [-10.65, 3.98, 8.99], [-13.09, 4.66, 10.17], [-13.84, 1.97, 10.18], [-10.57, 0.01, 11.33], [-11.42, 2.68, 11.34], [-12.22, 4.41, 11.98], [-0.0, 1.74, 11.98], [-13.88, 3.47, 12.62], [-13.01, 0.8, 12.62], [-10.64, 1.52, 13.78], [-11.36, 4.19, 13.78], [-13.01, 2.24, 14.95], [-13.88, 4.91, 14.95], [-14.66, 1.3, 15.58], [-12.22, 3.97, 15.58], [-11.43, 0.36, 16.22], [-10.57, 3.03, 16.22], [-13.09, 3.75, 17.38], [-13.8, 1.08, 17.38], [-10.57, 4.48, 18.54], [-11.43, 1.81, 18.54], [-12.22, 3.54, 19.18], [-14.66, 0.87, 19.18], [-13.88, 2.6, 19.81], [-13.01, 5.27, 19.81], [-10.64, 0.65, 20.97], [-11.36, 3.32, 20.97], [-13.01, 1.37, 22.13], [-13.88, 4.04, 22.13], [-14.63, 0.44, 22.76], [-12.2, 3.09, 22.8], [-11.41, 4.83, 23.38], [-10.54, 2.17, 23.47], [-12.87, 2.92, 24.67], [-13.69, 0.34, 24.51], [-10.33, 3.81, 25.66], [-11.46, 0.73, 25.96], [-11.93, 2.43, 26.86], [-14.01, 4.71, 26.7], [-13.38, 1.01, 29.6], [-12.3, 4.59, 27.9], [-9.64, 1.79, 29.8], [-13.25, 0.62, 38.3], [-11.41, 3.29, 37.4], [-0.41, 0.61, 35.48], [-13.25, 3.28, 34.59], [-13.28, 0.6, 32.38], [-11.4, 3.36, 31.66], [-0.64, 0.48, 28.68], [-13.46, 3.08, 28.79], [-2.25, 0.62, 38.3], [-0.42, 3.29, 37.4], [-4.08, 0.61, 35.48], [-2.25, 3.28, 34.59], [-2.24, 0.6, 32.59], [-0.57, 3.27, 31.67], [-3.79, 0.74, 29.39], [-2.06, 3.33, 26.43], [-5.92, 0.62, 38.3], [-4.08, 3.29, 37.4], [-7.75, 0.61, 35.48], [-5.92, 3.28, 34.59], [-5.88, 0.66, 32.54], [-4.04, 3.38, 31.77], [-7.76, 0.64, 29.56], [-5.76, 3.41, 28.61], [-9.58, 0.62, 38.3], [-7.75, 3.29, 37.4], [-11.41, 0.61, 35.48], [-9.58, 3.28, 34.59], [-9.6, 0.64, 32.51], [-7.71, 3.43, 31.7], [-11.3, 0.63, 29.05], [-9.65, 3.24, 27.95]], "largest_force_eV_per_A": 0.906}, "notes_on_the_results": {"warnings": ["Alone, the slab of IrF₃ has states deep in its gap, as a face that isn't fully reconstructed does. Its bare levels, the dipole and the work may therefore be far from a real surface's, and so may the line-up where the crystals hardly bond.", "The Fermi level has reached r²SCAN's own valence band, whose carriers hold it back, so the barriers are less sure. The edges are read just behind the relaxed atoms.", "The joined cell has rearranged, moving an atom of F in IrF₃ by 3.1 Å and an atom of Lu in Lu by 2.2 Å, and another search could end elsewhere.", "The crystals have begun to react or mix, and the values include that. These atoms have lost at least half of their shortest bonds to their own crystal, and are bonded to the other: 9 F of IrF₃ (from Ir to Lu) and 1 Ir of IrF₃ (from F to Lu).", "Relaxation hadn't settled in the joined cell (0.91 eV/Å).", "The 4f electrons of Lu are held in the core, as for a trivalent atom. The earlier builds, which ran the first relaxations and any first HSE06 run, had pslibrary's PAW files with an added f projector that was set by agreement with VASP."]}, "run_times": ["structure search with the learned potential PET-MAD and D3 (176 atoms): 639 s on 16 vCPUs (AMD EPYC).", "r²SCAN+rVV10 potentials and edges of a bulk crystal in our DFT code (8 atoms): 5 s on 16 vCPUs (AMD EPYC).", "HSE06 band edges of a bulk crystal in our DFT code (8 atoms): 9 s on 16 vCPUs (AMD EPYC).", "r²SCAN+rVV10 relaxation of a slab in our DFT code, 4 runs (32 to 176 atoms): 203 to 7,041 s each on 16 vCPUs (Intel Xeon).", "r²SCAN+rVV10 single point of a slab in our DFT code, 2 runs (32 to 176 atoms): 72 to 6,471 s each on 16 vCPUs (Intel Xeon).", "r²SCAN+rVV10 relaxation of a slab in our DFT code (144 atoms): 314 s on 16 vCPUs (Intel Xeon).", "r²SCAN+rVV10 single point of a slab in our DFT code (144 atoms): 196 s on 16 vCPUs (AMD EPYC).", "r²SCAN+rVV10 single point of a slab in our DFT code (176 atoms): 168 s on 32 vCPUs (AMD EPYC).", "r²SCAN+rVV10 single point of a slab in our DFT code (144 atoms): 214 s on 16 vCPUs (Intel Xeon).", "r²SCAN+rVV10 single point of a slab in our DFT code (32 atoms): 45 s on 8 vCPUs (AMD EPYC).", "potentials and band edges of a bulk crystal in our DFT code, in r²SCAN+rVV10 (8 atoms): 7 s on 16 vCPUs (Intel Xeon).", "HSE06 band edges of IrF₃, at listed points and over the zone, in our DFT code (8 atoms): 14 s on 16 vCPUs (Intel Xeon)."]}